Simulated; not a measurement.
{"formula": "Zr4IrBi2", "space_group": "I4/mcm", "property": "orbital make-up of the electronic states", "method": {"name": "r²SCAN, with Löwdin's projections of the states", "program": "our DFT code", "known_error": "In our tests on 61 crystals, our DFT code and VASP agreed within 0.05 eV on a centre and 1 point on a share nine times in ten, but another choice of orbitals often changes a share by 10 to 60% of itself, and typically moves a centre by 0.1 eV, or by 0.3 for an early metal's d and 0.7 for a metal's p."}, "notes": ["Our DFT code projects the states on free atoms' orbitals, made orthogonal by Löwdin's method, and our own script averages over energy, so counts and shares are approximate.", "A shell's centre is the mean energy of the middle 80% of its filled states, over all its element's atoms, and its marks are the means around their 10% and 90% points. Its count includes its share of the bonds, so a formally empty shell has one too.", "Energies are from the Fermi level, and states are counted down to −12 eV, or −17 for Zr 4d, Bi 6s and Bi 6p. A shell may have gaps between its marks, so its centre is a mean and needn't be a level. Weight in a distant band can pull a mark far out, and the centre too.", "Densities of states are of both spins, and are converged to about 5%, except beside narrow peaks and in dips. Those at the Fermi level are averaged over about 0.1 eV, so beside a steep edge they take in its tail.", "The rest of the states lies in shells that aren't named, such as most elements' outer s, or in no orbital, as between the atoms. Most metals' empty p shells aren't projected on, so their neighbours' counts and shares take in part of that weight.", "These states are calculated without spin–orbit coupling, which would split Bi 6p and Ir 5d."], "structure": {"cell": {"a": 11.212, "c": 5.363}, "sites": [["Zr", "16k", 0.0837, 0.2022, 0], ["Ir", "4a", 0, 0, 0.25], ["Bi", "8h", 0.1419, 0.6419, 0]], "relaxed_in": "r²SCAN", "starting_structure": "a guess, made by putting other elements into a structure that a learned potential had relaxed, and scaling its cell"}, "values": {"filled_shells": {"Zr 4d": {"electrons_per_atom": 3.1, "centre_eV": -1.98, "lower_mark_eV": -4.8, "upper_mark_eV": -0.3}, "Ir 5d": {"electrons_per_atom": 7.8, "centre_eV": -3.59, "lower_mark_eV": -4.9, "upper_mark_eV": -1.6}, "Bi 6s": {"electrons_per_atom": 1.7, "centre_eV": -11.23, "lower_mark_eV": -11.7, "upper_mark_eV": -8.8}, "Bi 6p": {"electrons_per_atom": 3.7, "centre_eV": -2.84, "lower_mark_eV": -4.5, "upper_mark_eV": -1.1}}, "states_at_the_fermi_level_per_eV_per_atom": 0.41, "mean_states_per_eV_per_atom_in_ranges_from_the_fermi_level": {"−1.5 to 0 eV": 0.84, "−0.3 to 0 eV": 0.51, "0 to 0.3 eV": 0.62, "0 to 1.5 eV": 0.84}, "shares_at_the_fermi_level_percent": {"Zr 4d": 81, "Ir 5d": 9, "Bi 6p": 4, "the rest": 6}, "states_at_the_fermi_level_per_eV_per_atom_of_its_element": {"Zr 4d": 0.59, "Ir 5d": 0.26, "Bi 6s": 0.003, "Bi 6p": 0.053}}, "ground_state": {"method": "r²SCAN", "program": "our DFT code", "energy_above_hull_meV_per_atom": 0, "magnetic_order": "none"}, "notes_on_the_results": {"notes": ["Within 1.5 eV of the Fermi level the density of states, per eV and atom and averaged over about 0.1 eV, is highest (1.35) at −0.40 eV. It stays above half of that from −0.68 to −0.23 eV. Within 1.5 eV of the Fermi level it is lowest (0.41) at the Fermi level."]}, "run_times": {"this_property": ["Our DFT code, r²SCAN single point with density of states (14 atoms, 8×8×8 k-mesh, 14×14×14 k-mesh for the density of states): 67 s on 16 vCPUs (AMD EPYC)."]}}